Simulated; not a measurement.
{"formula": "Zr6Ir5Cu", "space_group": "Immm", "property": "Bader charges", "method": {"name": "r²SCAN, with Bader's analysis of the density", "program": "our DFT code", "known_error": "In our tests on over 100 crystals, our DFT code's and VASP's mean charges of an element differed by 0.01 e in the median, and by about 0.3 e at most, in perchlorates, where our DFT code's match a calculation with all the electrons."}, "notes": ["Sites are numbered by element in the order of the structure's list, and are given only where an element's atoms differ by 0.05 e or more.", "A Bader charge is not an oxidation state: in a salt it's usually smaller, and in an alloy it also counts how the atoms share the space.", "Our own script averages the atoms' charges, and gives any maximum of the density on a bond between two like atoms of a non-metal or metalloid to those atoms.", "Electrons between the atoms, as in an electride, count as an atom's unless the density has a maximum there.", "The values leave out spin–orbit coupling."], "structure": {"cell": {"a": 4.538, "b": 6.864, "c": 13.643}, "sites": [["Zr", "4g", 0, 0.2543, 0], ["Zr", "8l", 0, 0.2477, 0.3338], ["Ir", "2b", 0, 0.5, 0.5], ["Ir", "4i", 0, 0, 0.1643], ["Ir", "4j", 0.5, 0, 0.3295], ["Cu", "2c", 0.5, 0.5, 0]], "relaxed_in": "r²SCAN", "starting_structure": "a guess, made by putting other elements into a known structure and scaling its cell"}, "values": {"mean_charges_e": {"Zr": 1.66, "Ir": -1.83, "Cu": -0.8}, "charges_of_unlike_sites_e": {"Ir1": -1.9, "Ir2": -1.69, "Ir3": -1.94}, "mean_basin_volumes_Å3": {"Zr": 13.0, "Ir": 23.6, "Cu": 16.4}}, "ground_state": {"method": "r²SCAN", "program": "our DFT code", "energy_above_hull_meV_per_atom": 96, "magnetic_order": "none"}, "run_times": {"this_property": ["Our DFT code, r²SCAN single point with Bader charges (12 atoms, 432 k-points): 13 s on 16 vCPUs (AMD EPYC)."]}}